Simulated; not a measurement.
{"formula": "Fr2CdS2", "space_group": "Ibam", "property": "effective masses", "method": {"name": "r²SCAN+rVV10 without spin–orbit coupling or phonons, as the bare bands' conductivity masses, averaged over each edge's carriers at 300 K", "program": "The DFT code and BoltzTraP2 26.3.1"}, "notes": ["A carrier's mass is the harmonic mean over directions.", "The distance to the next band is the least at one k-point, among the states within 0.1 eV of the edge.", "Spin–orbit coupling on its heavy atoms can change the masses markedly.", "Coordinates of k are in the reciprocal axes of the conventional cell.", "The remaining notes are on the crystal's structure and ground state.", "Nearly all the compounds of Fr from which the hull is built are copies of like elements' compounds, so a missing competing phase is likelier than usual.", "The gap in r²SCAN+rVV10 is typically 20 to 30% too narrow, by our tests."], "caution": "Some of these results are doubtful; see the notes after them.", "structure": {"cell": {"a": 7.433, "b": 14.198, "c": 6.763}, "sites": [["Fr", "8j", 0.1625, 0.35, 0], ["Cd", "4a", 0, 0, 0.25], ["S", "8j", 0.1837, 0.0976, 0]], "relaxed_in": "r²SCAN+rVV10", "starting_structure": "a guess, made by putting other elements into another crystal's structure, with its cell estimated from like compounds, by learned potentials and a fit to DFT's volumes"}, "values": {"electron_mass_mₑ": 0.25, "electron_masses_by_direction_mₑ": {"along c": 0.23, "along a": 0.25, "along b": 0.28}, "electron_density_of_states_mass_mₑ": 0.25, "effective_density_of_conduction_states_at_300_K_per_cm3": 3.1e+18, "conduction_bottom_at": "Γ", "distance_to_the_next_conduction_band_eV": 1.72, "hole_mass_mₑ": 3.6, "hole_masses_by_direction_mₑ": {"along c": 2.7, "along a": 2.9, "along b": 8.1}, "hole_density_of_states_mass_mₑ": 6.7, "effective_density_of_valence_states_at_300_K_per_cm3": 4.3e+20, "valence_top_at": "near k = (0, 1, 0.2)", "distance_to_the_next_valence_band_eV": 0.0}, "ground_state": {"method": "r²SCAN+rVV10", "program": "dft", "energy_above_hull_meV_per_atom": 0, "magnetic_order": "none"}, "notes_on_the_results": {"on_the_method": {"known_error": "We have no test on bands as narrow as its holes', whose masses depend strongly on the functional, and whose real carriers often hop as small polarons, while in our tests the electrons' masses of 12 semiconductors were 8% off HSE06's."}}, "run_times": {"this_property": ["r²SCAN+rVV10 single point with band energies, 2 runs (10 atoms, 32 k-points): 24 s (bands at 1 k-point) and 49 s (bands at 32 k-points) on 4 vCPUs.", "r²SCAN+rVV10 single point with band energies, 5 runs (10 atoms, 32 k-points): from 12 s (bands at 74 k-points) to 37 s (bands at 320 k-points) on 16 vCPUs (AMD EPYC), summing to 2.1 min.", "BoltzTraP2, band interpolation and Boltzmann transport (10 atoms, 6 bands, 532 irreducible k-points): 12 s on 4 vCPUs (Intel Xeon).", "Together these used 40 vCPU-minutes."]}}